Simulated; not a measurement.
{"material": "Pm-3m CsBr(110) on Fm-3m CaF₂(110)", "family": "junctions of semiconductors and insulators", "design": {"substrate": "CaF2", "film": "CsBr", "fit": 1}, "method": "One abrupt interface between two stoichiometric slabs in vacuum, at 0 K, with the film strained to the substrate. Indices are on the axes of each space group's standard setting. Each crystal was relaxed beforehand in r²SCAN+rVV10 in VASP. The learned potential PET-MAD ranked its faces and endings, and with D3 chose the arrangement, and but for magnetic metals and some other magnets set the film's thinning and inner displacements and each slab's far face, which DFT holds as they are. r²SCAN+rVV10 in our DFT code (PAW, 480 eV, dipole correction) relaxed up to 6 Å on each side of the interface, and the same atoms of each slab alone, for up to three pairs of endings. The values are those of the pair with the highest work of separation less the cost of its two cuts, which is the potential's less what the bare slabs gain in DFT. Band edges are those of the unstrained bulk crystals in HSE06, plus any spin–orbit shift from r²SCAN in VASP, lined up by the atoms' potentials in each slab's middle, and followed to the interface along any field there.", "check_against_measurements": {"summary": "The valence offsets were compared with published measurements on 103 pairs, whatever face was measured, and the conduction offsets on 40, many of them derived from measured gaps. They were 0.91 and 0.93 eV off (root mean square). Half of the valence offsets were within 0.38 eV, but 19 missed by over 1 eV, and the worst by 3.9 eV. Sorted afterwards, those with a face that is said to be made neutral by a partly filled plane, or with a warning of a field, did no better than predicting no change, and those with a gap of over 6 eV were about 1.2 eV off. The work and the dipole are unchecked. About a fifth of the library was added after this comparison: most of its magnets, ordered alloys and semimetals, every crystal of over 24 atoms, and those with Pr, Nd or a noble gas.", "properties": {"valence offset": {"bar": "missed, with a mean error in a change of 0.92 eV, against a bar of 0.35 and 1.76 for predicting no change", "least_change_taken_as_resolved": "0.95 eV"}, "conduction offset": {"bar": "missed, with a mean error in a change of 0.70 eV, against a bar of 0.35 and 1.42 for predicting no change", "least_change_taken_as_resolved": "0.95 eV"}}}, "known_limit": "Our DFT code often warns that a k-mesh, which is shifted off Γ, lacks the crystal's symmetry. For 107 bulk crystals with that warning, the HSE06 gaps were within 0.1 eV of VASP's. Its effect on the slabs is untested.", "warnings": ["Nothing tests how far the two crystals would react in time, or whether this interface could be grown. Other faces, endings or oxygen contents can give very different values."], "substrate": {"formula": "CaF2", "space_group": "Fm-3m", "lattice_lengths_A": [5.427, 5.427, 5.427], "face": "(110)", "cells_in_the_ending": 1, "outer_planes_before_relaxing": "CaF₂, CaF₂ at 1.9 Å", "on_the_relaxed_bare_face": "each element's outermost atom lies at a depth of 0.0 Å for F and 0.2 Å for Ca", "hse06_gap_eV": 9.49, "r2scan_rvv10_gap_without_spin_orbit_coupling_eV": 7.94, "spin_orbit_coupling_included": false, "bare_ionisation_energy_eV": 8.78, "bare_electron_affinity_eV": -0.71}, "film": {"formula": "CsBr", "space_group": "Pm-3m", "lattice_lengths_A": [4.271, 4.271, 4.271], "face": "(110)", "cells_in_the_ending": 1, "outer_planes_before_relaxing": "CsBr, CsBr at 3.0 Å", "on_the_relaxed_bare_face": "each element's outermost atom lies at a depth of 0.0 Å for Br and 0.0 Å for Cs", "note": "The lattice lengths are the unstrained crystal's, and the bare levels the strained film's.", "hse06_gap_eV": 5.57, "r2scan_rvv10_gap_without_spin_orbit_coupling_eV": 5.26, "spin_orbit_coupling_included": true, "bare_ionisation_energy_eV": 6.11, "bare_electron_affinity_eV": 0.55}, "fit": "3 cells of CsBr(110) on 4 of CaF₂(110), with [1-11] along [1-10], in 83.3 Å² and 156 atoms; the film is strained by +3.8% and +3.8% in the plane and −2.1% along its normal", "values": {"valence_offset_eV": 2.6, "conduction_offset_eV": -1.33, "work_of_separation_J_per_m2": 0.32, "shortest_distance_across_A": 2.92, "interface_dipole_eV": -0.07, "alignment": "straddling (type I), with the lower conduction edge in CsBr and the higher valence edge in CsBr"}, "standard_errors": {}, "definitions": {"valence_offset_eV": "The film's valence edge less the substrate's.", "conduction_offset_eV": "The film's conduction edge less the substrate's.", "work_of_separation_J_per_m2": "The energy to part the interface into two relaxed slabs, with the film still strained.", "shortest_distance_across_A": "The shortest distance between an atom of the substrate and one of the film.", "interface_dipole_eV": "How far joining raises the film's levels against the substrate's, from where a common vacuum level puts them."}, "search": ["the learned potential PET-MAD, with D3's dispersion, relaxed 32 placings, and has a work of separation of 0.39 J/m² for this one", "CaF₂ ends, before relaxing and in one cell of its face, in CaF₂, CaF₂ at 1.9 Å", "CsBr ends, before relaxing and in one cell of its face, in CsBr, CsBr at 3.0 Å"], "other_endings": [], "bonding": "shortest distance across 2.92 Å (Cs–F, the film's atom first); contacts within 1.17 times their covalent radii and 0.7 Å of both atoms' shortest: Cs–F 7.2 per nm² at 2.92–3.49 Å, Br–Ca 3.6 per nm² at 3.15–3.22 Å, Cs–Ca 2.4 per nm² at 3.54–3.62 Å", "structure": {"cell_A": [[7.675, 0.0, 0.0], [0.0, 10.854, 0.0], [0.0, 0.0, 48.0]], "symbols": "Ca F F Ca F F Ca F F Ca F F Ca F F Ca F F Ca F F Ca F F Ca F F Ca F F Ca F F Ca F F Ca F F Ca F F Ca F F Ca F F Ca F F Ca F F Ca F F Ca F F Ca F F Ca F F Ca F F Ca F F Ca F F Ca F F Ca F F Ca F F Ca F F Ca F F Ca F F Ca F F Ca F F Ca F F Ca F F Ca F F Ca F F Ca F F Ca F F Ca F F Cs Br Cs Br Cs Br Cs Br Cs Br Cs Br Cs Br Cs Br Cs Br Cs Br Cs Br Cs Br Cs Br Cs Br Cs Br Cs Br Cs Br Cs Br", "substrate_atoms": 120, "positions_from_the_learned_potential_A": [[1.92, 2.71, 6.73], [0.0, 4.0, 6.55], [0.0, 1.43, 6.54], [0.0, 10.85, 8.4], [1.92, 1.35, 8.5], [1.92, 4.08, 8.5], [1.92, 2.71, 10.42], [0.0, 4.07, 10.39], [0.0, 1.35, 10.38], [0.0, 0.0, 12.31], [1.92, 1.36, 12.31], [1.92, 4.07, 12.31], [1.92, 2.71, 14.23], [0.0, 4.07, 14.23], [0.0, 1.36, 14.23], [0.0, 0.0, 16.15], [1.92, 1.36, 16.15], [1.92, 4.07, 16.15], [1.92, 2.71, 18.07], [0.0, 4.07, 18.07], [0.0, 1.36, 18.07], [0.01, 0.01, 19.96], [1.92, 1.36, 20.01], [1.92, 4.07, 20.04], [1.96, 2.69, 21.97], [7.62, 4.04, 21.89], [0.0, 1.42, 21.93], [7.67, 0.16, 23.74], [2.08, 1.29, 23.86], [1.92, 4.11, 23.82], [1.92, 8.14, 6.73], [0.0, 9.43, 6.55], [0.0, 6.85, 6.54], [0.0, 5.43, 8.4], [1.92, 6.78, 8.5], [1.92, 9.5, 8.5], [1.92, 8.14, 10.42], [0.0, 9.5, 10.39], [0.0, 6.78, 10.38], [0.0, 5.43, 12.31], [1.92, 6.78, 12.31], [1.92, 9.5, 12.31], [1.92, 8.14, 14.23], [0.0, 9.5, 14.23], [0.0, 6.78, 14.23], [0.0, 5.43, 16.15], [1.92, 6.78, 16.15], [1.92, 9.5, 16.15], [1.92, 8.14, 18.07], [0.0, 9.5, 18.07], [0.0, 6.78, 18.07], [7.66, 5.42, 19.94], [1.92, 6.78, 20.02], [1.93, 9.5, 19.99], [1.88, 8.16, 21.95], [0.05, 9.56, 21.89], [7.64, 6.78, 21.87], [0.01, 5.38, 23.62], [1.8, 6.77, 23.8], [1.86, 9.57, 23.91], [5.76, 2.71, 6.73], [3.84, 4.0, 6.55], [3.84, 1.43, 6.54], [3.84, 10.85, 8.4], [5.76, 1.35, 8.5], [5.76, 4.08, 8.5], [5.76, 2.71, 10.42], [3.84, 4.07, 10.39], [3.84, 1.35, 10.38], [3.84, 0.0, 12.31], [5.76, 1.36, 12.31], [5.76, 4.07, 12.31], [5.76, 2.71, 14.23], [3.84, 4.07, 14.23], [3.84, 1.36, 14.23], [3.84, 0.0, 16.15], [5.76, 1.36, 16.15], [5.76, 4.07, 16.15], [5.76, 2.71, 18.07], [3.84, 4.07, 18.07], [3.84, 1.36, 18.07], [3.84, 10.85, 19.95], [5.77, 1.36, 20.02], [5.74, 4.07, 20.01], [5.71, 2.7, 21.97], [3.86, 4.08, 21.96], [3.85, 1.31, 21.87], [3.9, 10.69, 23.69], [5.63, 1.34, 23.85], [5.67, 4.17, 24.09], [5.76, 8.14, 6.73], [3.84, 9.43, 6.55], [3.84, 6.85, 6.54], [3.84, 5.43, 8.4], [5.76, 6.78, 8.5], [5.76, 9.5, 8.5], [5.76, 8.14, 10.42], [3.84, 9.5, 10.39], [3.84, 6.78, 10.38], [3.84, 5.43, 12.31], [5.76, 6.78, 12.31], [5.76, 9.5, 12.31], [5.76, 8.14, 14.23], [3.84, 9.5, 14.23], [3.84, 6.78, 14.23], [3.84, 5.43, 16.15], [5.76, 6.78, 16.15], [5.76, 9.5, 16.15], [5.76, 8.14, 18.07], [3.84, 9.5, 18.07], [3.84, 6.78, 18.07], [3.84, 5.44, 19.97], [5.75, 6.78, 20.0], [5.77, 9.5, 20.02], [5.8, 8.15, 21.96], [3.83, 9.44, 21.88], [3.85, 6.8, 21.93], [3.75, 5.51, 23.73], [5.81, 6.73, 23.97], [5.9, 9.57, 23.74], [1.06, 3.85, 41.45], [4.9, 3.85, 41.46], [6.19, 5.67, 38.5], [2.33, 5.66, 38.51], [1.06, 3.85, 35.53], [7.46, 7.47, 35.53], [6.18, 5.66, 32.58], [2.34, 5.66, 32.58], [1.14, 3.69, 29.48], [7.43, 7.48, 29.67], [6.1, 5.85, 26.83], [2.52, 5.68, 26.74], [3.62, 7.47, 41.45], [7.46, 7.47, 41.46], [1.07, 9.29, 38.5], [4.89, 9.27, 38.51], [3.62, 7.47, 35.53], [2.34, 0.23, 35.53], [1.06, 9.28, 32.58], [4.9, 9.28, 32.58], [3.59, 7.58, 29.66], [2.3, 0.21, 29.71], [1.1, 9.05, 26.64], [4.58, 9.53, 26.65], [6.18, 0.23, 41.45], [2.34, 0.23, 41.46], [3.63, 2.05, 38.5], [7.45, 2.04, 38.51], [6.18, 0.23, 35.53], [4.9, 3.85, 35.53], [3.62, 2.04, 32.58], [7.46, 2.04, 32.58], [6.13, 0.29, 29.47], [4.96, 3.86, 29.6], [3.78, 2.38, 26.1], [7.67, 1.78, 26.52]], "relaxed_positions_A": [[1.92, 2.71, 6.73], [0.0, 4.0, 6.55], [0.0, 1.43, 6.54], [0.0, 10.85, 8.4], [1.92, 1.35, 8.5], [1.92, 4.08, 8.5], [1.92, 2.71, 10.42], [0.0, 4.07, 10.39], [0.0, 1.35, 10.38], [0.0, 0.0, 12.31], [1.92, 1.36, 12.31], [1.92, 4.07, 12.31], [1.92, 2.71, 14.23], [0.0, 4.07, 14.23], [0.0, 1.36, 14.23], [0.0, 0.0, 16.15], [1.92, 1.36, 16.15], [1.92, 4.07, 16.15], [1.92, 2.71, 18.07], [0.0, 4.07, 18.07], [0.0, 1.36, 18.07], [0.0, 0.01, 19.98], [1.91, 1.36, 19.99], [1.92, 4.07, 20.01], [1.96, 2.69, 21.96], [7.63, 4.05, 21.88], [-0.0, 1.41, 21.92], [7.66, 0.16, 23.75], [2.08, 1.29, 23.82], [1.93, 4.12, 23.76], [1.92, 8.14, 6.73], [0.0, 9.43, 6.55], [0.0, 6.85, 6.54], [0.0, 5.43, 8.4], [1.92, 6.78, 8.5], [1.92, 9.5, 8.5], [1.92, 8.14, 10.42], [0.0, 9.5, 10.39], [0.0, 6.78, 10.38], [0.0, 5.43, 12.31], [1.92, 6.78, 12.31], [1.92, 9.5, 12.31], [1.92, 8.14, 14.23], [0.0, 9.5, 14.23], [0.0, 6.78, 14.23], [0.0, 5.43, 16.15], [1.92, 6.78, 16.15], [1.92, 9.5, 16.15], [1.92, 8.14, 18.07], [0.0, 9.5, 18.07], [0.0, 6.78, 18.07], [7.67, 5.42, 19.95], [1.92, 6.79, 20.0], [1.93, 9.5, 19.96], [1.88, 8.17, 21.94], [0.05, 9.55, 21.86], [7.64, 6.78, 21.85], [0.02, 5.39, 23.62], [1.82, 6.77, 23.73], [1.85, 9.57, 23.89], [5.76, 2.71, 6.73], [3.84, 4.0, 6.55], [3.84, 1.43, 6.54], [3.84, 10.85, 8.4], [5.76, 1.35, 8.5], [5.76, 4.08, 8.5], [5.76, 2.71, 10.42], [3.84, 4.07, 10.39], [3.84, 1.35, 10.38], [3.84, 0.0, 12.31], [5.76, 1.36, 12.31], [5.76, 4.07, 12.31], [5.76, 2.71, 14.23], [3.84, 4.07, 14.23], [3.84, 1.36, 14.23], [3.84, 0.0, 16.15], [5.76, 1.36, 16.15], [5.76, 4.07, 16.15], [5.76, 2.71, 18.07], [3.84, 4.07, 18.07], [3.84, 1.36, 18.07], [3.84, 10.85, 19.96], [5.77, 1.37, 20.0], [5.74, 4.07, 19.99], [5.71, 2.72, 21.99], [3.86, 4.09, 21.92], [3.85, 1.32, 21.85], [3.89, 10.71, 23.69], [5.61, 1.34, 23.82], [5.68, 4.17, 24.0], [5.76, 8.14, 6.73], [3.84, 9.43, 6.55], [3.84, 6.85, 6.54], [3.84, 5.43, 8.4], [5.76, 6.78, 8.5], [5.76, 9.5, 8.5], [5.76, 8.14, 10.42], [3.84, 9.5, 10.39], [3.84, 6.78, 10.38], [3.84, 5.43, 12.31], [5.76, 6.78, 12.31], [5.76, 9.5, 12.31], [5.76, 8.14, 14.23], [3.84, 9.5, 14.23], [3.84, 6.78, 14.23], [3.84, 5.43, 16.15], [5.76, 6.78, 16.15], [5.76, 9.5, 16.15], [5.76, 8.14, 18.07], [3.84, 9.5, 18.07], [3.84, 6.78, 18.07], [3.84, 5.43, 19.98], [5.75, 6.78, 19.98], [5.76, 9.5, 19.99], [5.79, 8.15, 21.95], [3.82, 9.45, 21.87], [3.86, 6.8, 21.9], [3.75, 5.51, 23.72], [5.81, 6.74, 23.91], [5.88, 9.6, 23.66], [1.07, 3.84, 41.36], [4.9, 3.84, 41.37], [6.2, 5.66, 38.41], [2.34, 5.65, 38.42], [1.07, 3.84, 35.45], [7.46, 7.46, 35.45], [6.18, 5.65, 32.49], [2.35, 5.65, 32.49], [1.13, 3.7, 29.49], [7.44, 7.46, 29.59], [6.07, 5.87, 26.82], [2.51, 5.65, 26.68], [3.63, 7.46, 41.36], [7.46, 7.46, 41.37], [1.08, 9.28, 38.41], [4.9, 9.26, 38.42], [3.63, 7.46, 35.45], [2.35, 0.22, 35.45], [1.07, 9.27, 32.49], [4.91, 9.27, 32.49], [3.59, 7.55, 29.65], [2.33, 0.21, 29.59], [1.16, 9.05, 26.67], [4.62, 9.51, 26.59], [6.18, 0.22, 41.36], [2.35, 0.22, 41.37], [3.64, 2.04, 38.41], [7.46, 2.03, 38.42], [6.18, 0.22, 35.45], [4.91, 3.84, 35.45], [3.63, 2.03, 32.49], [7.46, 2.03, 32.49], [6.14, 0.26, 29.48], [4.95, 3.83, 29.5], [3.74, 2.31, 26.24], [7.66, 1.72, 26.49]], "largest_force_eV_per_A": 0.054}, "run_times": ["structure search with the learned potential PET-MAD and D3 (156 atoms): 247 s on 16 vCPUs (AMD EPYC).", "r²SCAN+rVV10 potentials and edges of a bulk crystal in our DFT code, 2 runs (2 to 3 atoms): 4 to 9 s each on 16 vCPUs (Intel Xeon).", "HSE06 band edges of a bulk crystal in our DFT code, 2 runs (2 to 3 atoms): 5 to 6 s each on 16 vCPUs (AMD EPYC, Intel Xeon).", "r²SCAN+rVV10 relaxation of a slab in our DFT code, 3 runs (36 to 156 atoms): 28 to 621 s each on 16 vCPUs (Intel Xeon).", "r²SCAN+rVV10 single point of a slab in our DFT code, 3 runs (36 to 156 atoms): 26 to 221 s each on 16 vCPUs (Intel Xeon)."]}